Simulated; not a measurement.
{"title": "Diffusion of Ta through IrSi, as an interstitial", "series": ["Guests in IrSi, between the sites", "Ta in silicides, between the sites"], "method": "Plane-wave PAW DFT in our DFT code, in a neutral periodic cell of the ideal crystal, of fixed size, at 0 K, with no zero-point energy or spin–orbit coupling. The learned potential PET-OMat-S 1.0 proposed starting structures, and gives none of the values. r²SCAN relaxed them with quicker settings: a 2×2×2 k-mesh, a smearing of 0.2 eV, coarser grids, larger cores for a host's late metals, and plane waves that fade out around 390 eV. r²SCAN's energies are single points at those structures, on a 6×6×5 mesh (interpolated from a coarser one) with that cutoff at 570 eV and a search for lower electronic and magnetic states, and are extrapolated from a smearing of 0.1 eV to none. PBEsol, RPBE and optB86b-vdW gave single points on the coarse mesh, with spin only where r²SCAN has moments and with those structures stretched to each one's own lattice, and take r²SCAN's correction for the mesh. Tantalum has 13 valence electrons.", "search": "The potential found 34 forms and tried 110 paths between them. r²SCAN then made 33 relaxations, screened the saddles that could matter by single points, and made 28 climbing-image elastic bands, from bent starts. No saddle's vibrations were calculated. The search lets the guest push out a host atom that stays near, but adds no other defect to the ideal crystal. This is diffusion through the perfect lattice, while in a real film grain boundaries are often much faster.", "definitions": "The migration barrier is the highest saddle of the lowest path found on which the guest can travel without end, over the defect's lowest form. The highest saddle over the guest's own element is the solution energy plus the barrier. The guest comes from body-centred cubic Ta. A relaxation volume is by how much the defect would swell the crystal at a fixed shape (which the bulk modulus also assumes), and directions are on the conventional cell's three axes.", "known_errors": "Interstitials' barriers in compounds haven't been checked against measurements. In tests, a final mesh 1.6 times as dense moved 9 barriers by 0.01 eV on average (0.4% of their size, and 0.03 eV at most), and 21 vacancies' formation energies by 0.03 eV on average (1.4% of their size, and 0.13 eV at most). Cells of twice the size moved 14 barriers by 0.09 eV on average (3.0% of their size, and 0.39 eV at most), and 12 vacancies' formation energies by 0.07 eV on average (2.3% of their size, and 0.29 eV at most). VASP in our DFT code's place moved 7 barriers by 0.01 eV on average (0.3% of their size, and 0.02 eV at most), and 4 vacancies' formation energies by 0.01 eV on average (0.3% of their size, and 0.02 eV at most). The search can miss a lower path or form. Of 53 routes that a test searched again, twice as hard and with other potentials, 4 ended with a saddle or a resting form over 0.1 eV lower, and 2 with one that much higher, by up to 23% of the barrier. ", "host": {"name": "IrSi", "structure": "MnP type", "space_group": "Pnma (62)", "r²SCAN lattice constants, Å": [5.54, 3.259, 6.265], "r²SCAN bulk modulus, GPa": 242, "supercell": "96 sites, at least 11.61 Å from their images", "formation energy, eV per atom": {"r²SCAN": -0.73, "PBEsol": -0.73, "RPBE": -0.66, "optB86b-vdW": -0.65}, "r²SCAN mean Bader charges, e": {"Ir": -1.32, "Si": 1.32}, "r²SCAN chemical potentials, in eV from the pure elements'": {"Ir-rich": {"Ir": 0.0, "Si": -1.46}, "Si-rich": {"Ir": -1.46, "Si": 0.0}}}, "values": {"migration barrier, eV": {"r²SCAN": 1.59, "PBEsol": 1.57, "RPBE": 1.52, "optB86b-vdW": 1.53}, "solution energy, eV": {"r²SCAN": 2.08, "PBEsol": 2.39, "RPBE": 1.89, "optB86b-vdW": 1.98}, "highest saddle over the guest's own element, eV": {"r²SCAN": 3.67, "PBEsol": 3.96, "RPBE": 3.41, "optB86b-vdW": 3.51}, "directions": "That barrier is for travel along [0 1 0] or any equivalent.", "migration barrier within the (1 0 0) plane or any equivalent, eV": {"r²SCAN": 2.0, "PBEsol": 1.95, "RPBE": 1.81, "optB86b-vdW": 1.8}, "migration barrier in all three dimensions, eV": {"r²SCAN": 2.09, "PBEsol": 1.95, "RPBE": 1.95, "optB86b-vdW": 1.94}, "with the guest never resting on a host atom's site": {"lowest such form over the lowest of all, eV": {"r²SCAN": 1.16, "PBEsol": 1.08, "RPBE": 1.05, "optB86b-vdW": 1.06}, "migration barrier from that form, eV": {"r²SCAN": 0.93, "PBEsol": 0.81, "RPBE": 0.9, "optB86b-vdW": 0.88}}, "agreement": "r²SCAN, PBEsol, RPBE and optB86b-vdW put the migration barrier from 1.52 to 1.59 eV, a spread of 4% of r²SCAN's value."}, "rates": {"about": "Each is log₁₀ of a rate in s⁻¹, as ν exp(−E/kT) with that functional's energy. ν is 2.6 THz, the frequency in a sine-shaped well of the limiting hop's r²SCAN height, length and mass. That leaves out the entropy and the number of equivalent hops, which can add two or more decades, and an error of 0.1 eV is 0.75 decades at 400 °C.", "one interstitial's passages over the highest saddle": {"100 °C": {"r²SCAN": -9.1, "PBEsol": -8.8, "RPBE": -8.1, "optB86b-vdW": -8.3}, "400 °C": {"r²SCAN": 0.5, "PBEsol": 0.7, "RPBE": 1.1, "optB86b-vdW": 0.9}, "800 °C": {"r²SCAN": 4.9, "PBEsol": 5.0, "RPBE": 5.3, "optB86b-vdW": 5.2}}}, "the lowest form, in r²SCAN": {"form": "The guest is on a site of Ir, 0.11 Å from its centre. An atom of Ir (2.6 Å from the guest) lies off the sites, 2.24 Å from an atom of Si.", "guest's nearest atoms' distances, Å": {"Ir": [2.61, 2.67, 2.8, 2.81, 2.87, 3.29, 3.3], "Si": [2.65, 2.68, 2.68, 2.87, 2.87, 2.93]}, "guest's Bader charge, e": 1.68, "guest's Bader volume, Å³": 12.7, "guest's moment, μB": 0.0, "relaxation volume, Å³": 25.5, "atoms around the guest (x y z from it, Å)": "Ir -1.01 0.00 -2.41; Si -1.97 0.00 1.77; Ir 2.60 0.00 -0.60; Si 1.86 -1.73 0.83; Si 1.86 1.74 0.83; Ir 0.00 1.47 2.39; Ir 0.00 -1.47 2.39; Si -1.06 -2.10 -1.64; Si -1.06 2.10 -1.64; Ir -2.83 0.00 -0.49; Si 1.29 0.00 -2.62; Ir 0.04 -3.29 -0.04; Ir 0.04 3.30 -0.04"}, "the highest saddle, in r²SCAN": {"on a hop in which": "the guest moves 0.87 Å", "guest's nearest atoms' distances, Å": {"Ir": [2.43, 2.54, 2.55, 2.55, 2.82, 2.82], "Si": [2.49, 2.71, 2.71]}, "guest's Bader charge, e": 1.6, "guest's Bader volume, Å³": 11.9, "guest's moment, μB": 0.0, "relaxation volume, Å³": 24.6, "atoms around the guest (x y z from it, Å)": "Ir 0.94 0.00 2.24; Si -0.79 0.00 -2.36; Ir -1.94 0.00 1.63; Ir 0.79 -1.81 -1.62; Ir 0.79 1.81 -1.62; Si 1.97 -1.69 0.79; Si 1.97 1.69 0.79; Ir -1.95 -1.73 -1.08; Ir -1.95 1.73 -1.08; Si -0.19 3.29 -0.06; Si -0.19 -3.29 -0.06"}, "path": {"about": "Energies here are r²SCAN's with the quicker settings, over form A, which is the lowest with the final ones. These hops can be repeated without end, and each round advances the guest by 3.26 Å along [0 1 0] on average.", "forms": {"A": {"energy, eV": 0.0, "form": "The guest is on a site of Ir, 0.11 Å from its centre. An atom of Ir (2.6 Å from the guest) lies off the sites, 2.24 Å from an atom of Si."}, "B": {"energy, eV": 0.92, "form": "The guest is on a site of Si, 0.58 Å from its centre. An atom of Si (2.5 Å from the guest) lies off the sites, 2.33 Å from an atom of Si."}, "C": {"energy, eV": 1.15, "form": "The guest lies off the sites, 2.0 Å from the nearest."}, "D": {"energy, eV": 1.14, "form": "The guest lies off the sites, 1.55 Å from the nearest. Empty or shared site: Si (1.6 Å from the guest). An atom of Si (2.7 Å from the guest) lies off the sites, 2.25 Å from an atom of Ir."}, "E": {"energy, eV": 1.39, "form": "The guest is on a site of Si, 0.59 Å from its centre. Empty or shared site: Si (3.7 Å from the guest). An atom of Si (2.6 Å from the guest) lies off the sites, 2.33 Å from an atom of Si. An atom of Si (4.3 Å from the guest) lies off the sites, 2.27 Å from an atom of Ir."}}, "hops": [{"from": "B", "to": "C", "in which": "an atom of Si moves 2.01 Å and the guest moves 1.62 Å", "top, eV": 1.51}, {"from": "C", "to": "D", "in which": "an atom of Si moves 1.29 Å", "top, eV": 1.34}, {"from": "D", "to": "E", "in which": "the guest moves 1.29 Å", "top, eV": 1.54}, {"from": "E", "to": "E", "in which": "the guest moves 0.87 Å", "top, eV": 1.59}, {"from": "E", "to": "D", "in which": "the guest moves 1.29 Å", "top, eV": 1.54}, {"from": "D", "to": "C", "in which": "an atom of Si moves 1.29 Å", "top, eV": 1.34}, {"from": "C", "to": "B", "in which": "an atom of Si moves 2.01 Å and the guest moves 1.62 Å", "top, eV": 1.51}]}, "run_times": ["r²SCAN relaxation of the perfect supercell, in our DFT code (96 atoms): 40 s on 16 vCPUs (AMD EPYC).", "r²SCAN single points at the full cutoff, on the fine mesh with a search for lower electronic states, and on the coarse mesh, in our DFT code, 9 runs (96 to 97 atoms): 28 to 37 s each on one H100.", "single points in PBEsol, RPBE, optB86b-vdW, in our DFT code, 2 runs (96 to 97 atoms): 12 to 44 s each on one H100.", "relaxations of a reference crystal or molecule in each functional, in our DFT code, 8 runs (1 to 8 atoms): 8 to 105 s each on 8 vCPUs (AMD EPYC).", "a search for forms and paths with the learned potential PET-OMat-S 1.0, which only proposes structures, 2 runs (97 atoms): 838 to 1,381 s each on 8 vCPUs (AMD EPYC, Intel Xeon).", "a stretch of the search for the lowest path, which is many r²SCAN relaxations and elastic bands, in our DFT code (97 atoms): 570 s on one H100."]}